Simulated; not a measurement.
{"series": "Local modes of an interstitial O paired with another defect, in bixbyite In₂O₃", "what_changes": "the partner, with the pair's charge", "about": "These values are gathered from the members' own records, and the series may have further members that aren't given here. A pair of members is compared in the methods that have both. The methods disagree on it if two put it in opposite orders, each by more than any stated margin, and it's otherwise too close to tell if one is within that margin. Signs are counted likewise. A percentage is null where the mean size is within the margin. Agreement between methods doesn't show that they're right.", "quantities": [{"quantity": "the harmonic wavenumber of the highest local vibrational mode of the defect's light atoms and their neighbours, in cm⁻¹", "methods_and_checks": ["Plane-wave PAW DFT in VASP, by finite displacements, in cells of 64 to 224 sites. Each method relaxes the defect itself, on one fixed lattice. A mode counts as local only outside the host's phonon bands, so a defect with none may still vibrate faster than one whose mode lies in a gap between them. Another method's value is for the mode that is highest in r²SCAN, though it may not be that method's own highest. It's r²SCAN's value times their ratio, which may be from a smaller cell or fewer k-points. A small v is a vacancy. For modes of heavier atoms, r²SCAN passed a check against 45 measured lines in semiconductors, with none in an oxide. It found no mode for one. Its harmonic values of the rest were 2.0% off on average and 9% at worst, and its changes between defects in one host were 8% off, with the right sign in 269 of the 270 that were over 3%. HSE06 was about 2% off, and PBEsol and RPBE 3 to 4% too low."], "members": [{"member": "O_i–O_i(-2)", "note": "In r²SCAN it lies 42% above the host's phonon bands. The light atom with the largest share is O (50%), which is nearest to O at 1.50 Å and In at 2.10 Å.", "r²SCAN": 894.0, "HSE06": 986.0, "PBEsol": 884.0, "RPBE": 854.0}, {"member": "O_i–O_i(0)", "note": "In r²SCAN it lies 47% above the host's phonon bands. The light atom with the largest share is O (47%), which is nearest to O at 1.49 Å and In at 2.09 Å.", "r²SCAN": 925.0, "HSE06": 1008.0, "PBEsol": 915.0, "RPBE": 891.0}, {"member": "Si_In–O_i(+1)", "note": "In r²SCAN it lies 48% above the host's phonon bands. The light atom with the largest share is O (59%), which is nearest to O at 1.47 Å and Si at 1.74 Å.", "r²SCAN": 930.0, "HSE06": 1039.0}, {"member": "Si_In–O_i(+2)", "note": "In r²SCAN it lies 57% above the host's phonon bands. The light atom with the largest share is O (52%), which is nearest to O at 1.37 Å and Si at 1.84 Å.", "r²SCAN": 984.0, "HSE06": 1214.0, "PBEsol": 967.0, "RPBE": 932.0}, {"member": "Si_In–O_i(-1)", "note": "In r²SCAN it lies 54% above the host's phonon bands. The light atom with the largest share is O (70%), which is nearest to Si at 1.62 Å and In at 2.14 Å.", "r²SCAN": 965.0, "HSE06": 977.0, "PBEsol": 929.0, "RPBE": 937.0}, {"member": "Ti_In–O_i(+1)", "note": "In r²SCAN it lies 47% above the host's phonon bands. The light atom with the largest share is O (48%), which is nearest to O at 1.46 Å and Ti at 1.97 Å.", "r²SCAN": 924.0, "HSE06": 1010.0, "PBEsol": 918.0, "RPBE": 892.0}, {"member": "Ti_In–O_i(+2)", "note": "In r²SCAN it lies 69% above the host's phonon bands. The light atom with the largest share is O (50%), which is nearest to O at 1.34 Å and Ti at 2.08 Å.", "r²SCAN": 1064.0, "HSE06": 1287.0, "PBEsol": 1017.0, "RPBE": 986.0}, {"member": "Ti_In–O_i(-1)", "note": "In r²SCAN it lies 29% above the host's phonon bands. The light atom with the largest share is O (58%), which is nearest to Ti at 1.79 Å and In at 2.13 Å.", "r²SCAN": 810.0, "HSE06": 833.0, "PBEsol": 786.0, "RPBE": 787.0}, {"member": "Ga_In–O_i(+1)", "note": "In r²SCAN it lies 68% above the host's phonon bands. The light atom with the largest share is O (51%), which is nearest to O at 1.35 Å and Ga at 1.99 Å.", "r²SCAN": 1057.0, "HSE06": 1262.0, "PBEsol": 1010.0, "RPBE": 982.0}, {"member": "Ga_In–O_i(+2)", "note": "In r²SCAN it lies 44% above the host's phonon bands. The light atom with the largest share is O (53%), which is nearest to O at 1.45 Å and O at 1.45 Å.", "r²SCAN": 905.0, "HSE06": 1012.0, "PBEsol": 883.0, "RPBE": 854.0}, {"member": "Ga_In–O_i(0)", "note": "In r²SCAN it lies 45% above the host's phonon bands. The light atom with the largest share is O (51%), which is nearest to O at 1.49 Å and Ga at 1.92 Å.", "r²SCAN": 913.0, "HSE06": 1003.0, "PBEsol": 906.0, "RPBE": 880.0}, {"member": "Zr_In–O_i(+1)", "note": "In r²SCAN it lies 46% above the host's phonon bands. The light atom with the largest share is O (48%), which is nearest to O at 1.47 Å and Zr at 2.09 Å.", "r²SCAN": 918.0, "HSE06": 1006.0, "PBEsol": 913.0, "RPBE": 886.0}, {"member": "Zr_In–O_i(-1)", "note": "In r²SCAN it lies 17% above the host's phonon bands. The light atom with the largest share is O (35%), which is nearest to Zr at 2.02 Å and In at 2.15 Å.", "r²SCAN": 732.0, "PBEsol": 711.0, "RPBE": 718.0}, {"member": "Mo_In–O_i(+1)", "note": "In r²SCAN it lies 33% above the host's phonon bands. The light atom with the largest share is O (58%), which is nearest to Mo at 1.79 Å and In at 2.21 Å.", "r²SCAN": 838.0, "HSE06": 870.0, "PBEsol": 813.0, "RPBE": 818.0}, {"member": "Mo_In–O_i(+3)", "note": "In r²SCAN it lies 49% above the host's phonon bands. The light atom with the largest share is O (48%), which is nearest to O at 1.45 Å and Mo at 2.01 Å.", "r²SCAN": 934.0, "HSE06": 1024.0, "PBEsol": 927.0, "RPBE": 903.0}, {"member": "Mo_In–O_i(0)", "note": "In r²SCAN it lies 29% above the host's phonon bands. The light atom with the largest share is O (62%), which is nearest to Mo at 1.82 Å and In at 2.19 Å.", "r²SCAN": 808.0, "HSE06": 831.0, "PBEsol": 766.0, "RPBE": 785.0}, {"member": "Sn_In–O_i(+1)", "note": "In r²SCAN it lies 48% above the host's phonon bands. The light atom with the largest share is O (51%), which is nearest to O at 1.48 Å and Sn at 2.02 Å.", "r²SCAN": 931.0, "HSE06": 1018.0, "PBEsol": 920.0, "RPBE": 895.0}, {"member": "Hf_In–O_i(+1)", "note": "In r²SCAN it lies 46% above the host's phonon bands. The light atom with the largest share is O (49%), which is nearest to O at 1.48 Å and Hf at 2.08 Å.", "r²SCAN": 916.0, "HSE06": 1003.0, "PBEsol": 907.0, "RPBE": 881.0}, {"member": "Hf_In–O_i(-1)", "note": "In r²SCAN it lies 18% above the host's phonon bands. The light atom with the largest share is O (34%), which is nearest to Hf at 2.02 Å and In at 2.15 Å.", "r²SCAN": 739.0, "PBEsol": 716.0, "RPBE": 722.0}, {"member": "W_In–O_i(+1)", "note": "In r²SCAN it lies 36% above the host's phonon bands. The light atom with the largest share is O (56%), which is nearest to W at 1.83 Å and In at 2.19 Å.", "r²SCAN": 854.0, "HSE06": 870.0, "PBEsol": 828.0, "RPBE": 836.0}, {"member": "W_In–O_i(+3)", "note": "In r²SCAN it lies 47% above the host's phonon bands. The light atom with the largest share is O (48%), which is nearest to O at 1.46 Å and W at 2.01 Å.", "r²SCAN": 920.0, "HSE06": 1013.0, "PBEsol": 911.0, "RPBE": 886.0}], "agreement": {"margin": 10.0, "all methods": {"on_each_member's_sign": {"agree": 21, "disagree": 0}, "on_each_pair's_order": {"agree": 157, "disagree": 10, "too_close_to_tell": 41}}, "PBEsol against r²SCAN": {"on_each_member's_sign": {"agree": 20, "disagree": 0}, "on_each_pair's_order": {"agree": 162, "disagree": 0, "too_close_to_tell": 28}, "mean_difference": -20.2, "mean_absolute_difference_as_percent_of_the_mean_size": 2.2, "mean_absolute_difference_in_changes_between_members_as_percent_of_their_mean_size": 15.9}, "RPBE against r²SCAN": {"on_each_member's_sign": {"agree": 20, "disagree": 0}, "on_each_pair's_order": {"agree": 164, "disagree": 0, "too_close_to_tell": 26}, "mean_difference": -35.3, "mean_absolute_difference_as_percent_of_the_mean_size": 3.9, "mean_absolute_difference_in_changes_between_members_as_percent_of_their_mean_size": 18.9}, "HSE06 against r²SCAN": {"on_each_member's_sign": {"agree": 19, "disagree": 0}, "on_each_pair's_order": {"agree": 124, "disagree": 10, "too_close_to_tell": 37}, "mean_difference": 93.5, "mean_absolute_difference_as_percent_of_the_mean_size": 10.2, "mean_absolute_difference_in_changes_between_members_as_percent_of_their_mean_size": 92.2}}}]}